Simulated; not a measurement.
{"series": "Selective deposition: Hf(NMe₂)₄ [tetrakis(dimethylamido)hafnium] on a layer of tBuCOOH [pivalic acid] on each surface", "what_changes": "the surface", "about": "These values are gathered from the members' own records, and the series may have further members that aren't given here. A pair of members is compared in the methods that have both. The methods disagree on it if two put it in opposite orders, each by more than any stated margin, and it's otherwise too close to tell if one is within that margin. Signs are counted likewise. A percentage is null where the mean size is within the margin. Agreement between methods doesn't show that they're right.", "quantities": [{"quantity": "the whole precursor's adsorption energy on the full layer, in eV", "methods_and_checks": ["Plane-wave PAW DFT on slabs in the DFT code. Learned potentials proposed the structures, r²SCAN+rVV10 converged them, and any other method is a single point on those. Energies have no zero-point terms. Each member has the fastest of its searched reactions, by transition-state theory at 250 °C and 10 Pa, so the sort can change along the series. A product can fall back until its by-product leaves, or until a further step uses it up, which is assumed to take a second. An H atom that splits off an arriving molecule on a metal is assumed not to return. The layer is one packing in a small periodic cell, on an ideal slab, and a missing molecule repeats in every cell. A real layer has a range of gaps, and boundaries and dirt, and can spread aside to make room. A co-reactant can also change it, as by hydrolysing a silane's remaining ligands. So these numbers don't say whether a real film grows. No barrier in a layer has been checked against a measurement. Forty cases on layers were searched again, from another seed and with twice the effort. In r²SCAN+rVV10, 76 bound states moved by 0.06 eV on average (5% of the binding), and three were lower by 0.2 to 0.9 eV. 126 reactions' tops moved by 0.15 eV (13% of their mean distance from the gas's level): 12 were lower by 0.2 to 1.3 eV, and 14 higher by 0.2 to 1.0. So the fastest rate at 250 °C moved over a hundredfold on 17 of 75 faces. Both searches share their potentials and their rules for sites, and can miss the same path. These are calculated steps on ideal slabs, and no forecast of whether or where a film grows, even where the methods agree. A rule that we built on such steps called 22 of 50 published cases of selective deposition rightly (44%), where always saying “no selectivity” gets 25."], "members": [{"member": "amorphous HfO₂ with 6.7 OH per nm²", "r²SCAN+rVV10": -0.64, "rev-vdW-DF2": -0.55, "optB88-vdW": -0.87, "HSE06-D3(BJ)": -0.66, "ωB97M-V": -0.72}, {"member": "amorphous SiO₂ with 4.1 OH per nm²", "r²SCAN+rVV10": -0.73, "rev-vdW-DF2": -0.71, "optB88-vdW": -1.14, "HSE06-D3(BJ)": -0.76, "ωB97M-V": -0.84}, {"member": "amorphous Si₃N₄ with 4.3 NH₂ and 4.3 NH per nm²", "r²SCAN+rVV10": -0.65, "rev-vdW-DF2": -0.58, "optB88-vdW": -0.89, "HSE06-D3(BJ)": -0.67, "ωB97M-V": -0.76}, {"member": "bare Ru(0001)", "r²SCAN+rVV10": -0.68, "rev-vdW-DF2": -0.57, "optB88-vdW": -0.87}]}, {"quantity": "the energy of the fastest reaction's top on the full layer, from the reactants, in eV", "methods_and_checks": ["Plane-wave PAW DFT on slabs in the DFT code. Learned potentials proposed the structures, r²SCAN+rVV10 converged them, and any other method is a single point on those. Energies have no zero-point terms. Each member has the fastest of its searched reactions, by transition-state theory at 250 °C and 10 Pa, so the sort can change along the series. A product can fall back until its by-product leaves, or until a further step uses it up, which is assumed to take a second. An H atom that splits off an arriving molecule on a metal is assumed not to return. The layer is one packing in a small periodic cell, on an ideal slab, and a missing molecule repeats in every cell. A real layer has a range of gaps, and boundaries and dirt, and can spread aside to make room. A co-reactant can also change it, as by hydrolysing a silane's remaining ligands. So these numbers don't say whether a real film grows. No barrier in a layer has been checked against a measurement. Forty cases on layers were searched again, from another seed and with twice the effort. In r²SCAN+rVV10, 76 bound states moved by 0.06 eV on average (5% of the binding), and three were lower by 0.2 to 0.9 eV. 126 reactions' tops moved by 0.15 eV (13% of their mean distance from the gas's level): 12 were lower by 0.2 to 1.3 eV, and 14 higher by 0.2 to 1.0. So the fastest rate at 250 °C moved over a hundredfold on 17 of 75 faces. Both searches share their potentials and their rules for sites, and can miss the same path. These are calculated steps on ideal slabs, and no forecast of whether or where a film grows, even where the methods agree. A rule that we built on such steps called 22 of 50 published cases of selective deposition rightly (44%), where always saying “no selectivity” gets 25."], "members": [{"member": "amorphous HfO₂ with 6.7 OH per nm²", "note": "[C₅H₉O₂]* + Hf(NMe₂)₄ → NMe₂* + [C₅H₉O₂]Hf(NMe₂)₃*, where the inhibitor's group is in square brackets. Its product has no bond to the surface, and may desorb. Somewhere on its path other bonds changed too, or an inhibitor was pushed up.", "r²SCAN+rVV10": 1.14, "rev-vdW-DF2": 1.53, "optB88-vdW": 1.07, "HSE06-D3(BJ)": 1.29, "ωB97M-V": 0.95}, {"member": "amorphous SiO₂ with 4.1 OH per nm²", "note": "O–H* + Hf(NMe₂)₄ → O–Hf(NMe₂)₃* + HNMe₂.", "r²SCAN+rVV10": -0.37, "rev-vdW-DF2": -0.05, "optB88-vdW": -0.66, "HSE06-D3(BJ)": -0.23, "ωB97M-V": -0.65}, {"member": "amorphous Si₃N₄ with 4.3 NH₂ and 4.3 NH per nm²", "note": "[C₅H₉O₂]* + Hf(NMe₂)₄ → NMe₂* + [C₅H₉O₂]Hf(NMe₂)₃, where the inhibitor's group is in square brackets. Its top is a constrained structure, and no saddle. Somewhere on its path other bonds changed too, or an inhibitor was pushed up.", "r²SCAN+rVV10": 5.06, "rev-vdW-DF2": 5.27, "optB88-vdW": 4.88, "HSE06-D3(BJ)": 5.64, "ωB97M-V": 5.0}, {"member": "bare Ru(0001)", "note": "Hf(NMe₂)₄ → C₈H₂₃HfN₄* + H*, by C–H scission.", "r²SCAN+rVV10": 0.76, "rev-vdW-DF2": 1.11, "optB88-vdW": 0.74}]}, {"quantity": "the whole precursor's adsorption energy on the layer with one molecule missing, in eV", "methods_and_checks": ["Plane-wave PAW DFT on slabs in the DFT code. Learned potentials proposed the structures, r²SCAN+rVV10 converged them, and any other method is a single point on those. Energies have no zero-point terms. Each member has the fastest of its searched reactions, by transition-state theory at 250 °C and 10 Pa, so the sort can change along the series. A product can fall back until its by-product leaves, or until a further step uses it up, which is assumed to take a second. An H atom that splits off an arriving molecule on a metal is assumed not to return. The layer is one packing in a small periodic cell, on an ideal slab, and a missing molecule repeats in every cell. A real layer has a range of gaps, and boundaries and dirt, and can spread aside to make room. A co-reactant can also change it, as by hydrolysing a silane's remaining ligands. So these numbers don't say whether a real film grows. No barrier in a layer has been checked against a measurement. Forty cases on layers were searched again, from another seed and with twice the effort. In r²SCAN+rVV10, 76 bound states moved by 0.06 eV on average (5% of the binding), and three were lower by 0.2 to 0.9 eV. 126 reactions' tops moved by 0.15 eV (13% of their mean distance from the gas's level): 12 were lower by 0.2 to 1.3 eV, and 14 higher by 0.2 to 1.0. So the fastest rate at 250 °C moved over a hundredfold on 17 of 75 faces. Both searches share their potentials and their rules for sites, and can miss the same path. These are calculated steps on ideal slabs, and no forecast of whether or where a film grows, even where the methods agree. A rule that we built on such steps called 22 of 50 published cases of selective deposition rightly (44%), where always saying “no selectivity” gets 25."], "members": [{"member": "amorphous HfO₂ with 6.7 OH per nm²", "r²SCAN+rVV10": -1.05, "rev-vdW-DF2": -0.83, "optB88-vdW": -1.36, "HSE06-D3(BJ)": -1.14, "ωB97M-V": -1.18}, {"member": "amorphous SiO₂ with 4.1 OH per nm²", "r²SCAN+rVV10": -0.95, "rev-vdW-DF2": -0.85, "optB88-vdW": -1.32, "HSE06-D3(BJ)": -1.01, "ωB97M-V": -1.08}, {"member": "amorphous Si₃N₄ with 4.3 NH₂ and 4.3 NH per nm²", "r²SCAN+rVV10": -0.76, "rev-vdW-DF2": -0.72, "optB88-vdW": -1.08, "HSE06-D3(BJ)": -0.83, "ωB97M-V": -0.84}, {"member": "bare Ru(0001)", "r²SCAN+rVV10": -1.19, "rev-vdW-DF2": -0.84, "optB88-vdW": -1.27}]}, {"quantity": "the energy of the fastest reaction's top on the layer with one molecule missing, from the reactants, in eV", "methods_and_checks": ["Plane-wave PAW DFT on slabs in the DFT code. Learned potentials proposed the structures, r²SCAN+rVV10 converged them, and any other method is a single point on those. Energies have no zero-point terms. Each member has the fastest of its searched reactions, by transition-state theory at 250 °C and 10 Pa, so the sort can change along the series. A product can fall back until its by-product leaves, or until a further step uses it up, which is assumed to take a second. An H atom that splits off an arriving molecule on a metal is assumed not to return. The layer is one packing in a small periodic cell, on an ideal slab, and a missing molecule repeats in every cell. A real layer has a range of gaps, and boundaries and dirt, and can spread aside to make room. A co-reactant can also change it, as by hydrolysing a silane's remaining ligands. So these numbers don't say whether a real film grows. No barrier in a layer has been checked against a measurement. Forty cases on layers were searched again, from another seed and with twice the effort. In r²SCAN+rVV10, 76 bound states moved by 0.06 eV on average (5% of the binding), and three were lower by 0.2 to 0.9 eV. 126 reactions' tops moved by 0.15 eV (13% of their mean distance from the gas's level): 12 were lower by 0.2 to 1.3 eV, and 14 higher by 0.2 to 1.0. So the fastest rate at 250 °C moved over a hundredfold on 17 of 75 faces. Both searches share their potentials and their rules for sites, and can miss the same path. These are calculated steps on ideal slabs, and no forecast of whether or where a film grows, even where the methods agree. A rule that we built on such steps called 22 of 50 published cases of selective deposition rightly (44%), where always saying “no selectivity” gets 25."], "members": [{"member": "amorphous HfO₂ with 6.7 OH per nm²", "note": "O–H* + Hf(NMe₂)₄ → O–Hf(NMe₂)₃* + HNMe₂. Somewhere on its path other bonds changed too, or an inhibitor was pushed up.", "r²SCAN+rVV10": -0.16, "rev-vdW-DF2": 0.11, "optB88-vdW": -0.5, "HSE06-D3(BJ)": -0.13, "ωB97M-V": -0.34}, {"member": "amorphous SiO₂ with 4.1 OH per nm²", "note": "O–H* + Hf(NMe₂)₄ → O–Hf(NMe₂)₃* + HNMe₂. Its top is a constrained structure, and no saddle.", "r²SCAN+rVV10": -0.67, "rev-vdW-DF2": -0.42, "optB88-vdW": -0.94, "HSE06-D3(BJ)": -0.59, "ωB97M-V": -0.84}, {"member": "amorphous Si₃N₄ with 4.3 NH₂ and 4.3 NH per nm²", "note": "N–H* + Hf(NMe₂)₄ → N–Hf(NMe₂)₃* + HNMe₂.", "r²SCAN+rVV10": 1.74, "rev-vdW-DF2": 2.05, "optB88-vdW": 1.54, "HSE06-D3(BJ)": 1.84, "ωB97M-V": 1.5}, {"member": "bare Ru(0001)", "note": "Hf(NMe₂)₄ → C₈H₂₃HfN₄* + H*, by C–H scission. Somewhere on its path inhibitors have moved across the face, with no barrier calculated for that.", "r²SCAN+rVV10": -0.38, "rev-vdW-DF2": -0.02, "optB88-vdW": -0.41}]}]}